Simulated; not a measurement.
{"material": "P4/nmm SrTiN₂(001) on P-4m2 InGaP₂(100) [zincblende (110)]", "family": "junctions of semiconductors and insulators", "design": {"substrate": "InGaP2", "film": "SrTiN2", "fit": 1}, "method": "One abrupt interface between two stoichiometric slabs in vacuum, at 0 K, with the film strained to the substrate. Indices are on the axes of each space group's standard setting. Each crystal was relaxed beforehand in r²SCAN+rVV10 in VASP. The learned potential PET-MAD ranked its faces and endings, and with D3 chose the arrangement, and but for magnetic metals and some other magnets set the film's thinning and inner displacements and each slab's far face, which DFT holds as they are. r²SCAN+rVV10 in our DFT code (PAW, 480 eV, dipole correction) relaxed up to 6 Å on each side of the interface, and the same atoms of each slab alone, for up to three pairs of endings. The values are those of the pair with the highest work of separation less the cost of its two cuts, which is the potential's less what the bare slabs gain in DFT. Band edges are those of the unstrained bulk crystals in HSE06, plus any spin–orbit shift from r²SCAN in VASP, lined up by the atoms' potentials in each slab's middle, and followed to the interface along any field there.", "check_against_measurements": {"summary": "The valence offsets were compared with published measurements on 103 pairs, whatever face was measured, and the conduction offsets on 40, many of them derived from measured gaps. They were 0.91 and 0.93 eV off (root mean square). Half of the valence offsets were within 0.38 eV, but 19 missed by over 1 eV, and the worst by 3.9 eV. Sorted afterwards, those with a face that is said to be made neutral by a partly filled plane, or with a warning of a field, did no better than predicting no change, and those with a gap of over 6 eV were about 1.2 eV off. The work and the dipole are unchecked. About a fifth of the library was added after this comparison: most of its magnets, ordered alloys and semimetals, every crystal of over 24 atoms, and those with Pr, Nd or a noble gas.", "properties": {"valence offset": {"bar": "missed, with a mean error in a change of 0.92 eV, against a bar of 0.35 and 1.76 for predicting no change", "least_change_taken_as_resolved": "0.95 eV"}, "conduction offset": {"bar": "missed, with a mean error in a change of 0.70 eV, against a bar of 0.35 and 1.42 for predicting no change", "least_change_taken_as_resolved": "0.95 eV"}}}, "warnings": ["Under this face, InGaP₂'s ordered cell has planes with unlike shares of In and Ga, where a random alloy's are alike. So its bare levels and the values belong to this ordering and ending, and needn't be the alloy's.", "InGaP₂ is a small ordered cell, which stands for a crystal whose mixed atoms are usually disordered. Its gap and band edges may differ from a random one's by a few tenths of an eV.", "Nothing tests how far the two crystals would react in time, or whether this interface could be grown. Other faces, endings or oxygen contents can give very different values."], "substrate": {"formula": "InGaP2", "space_group": "P-4m2", "lattice_lengths_A": [3.985, 3.985, 5.709], "face": "(100)", "cells_in_the_ending": 1, "outer_planes_before_relaxing": "InP, GaP at 2.0 Å", "on_the_relaxed_bare_face": "each element's outermost atom lies at a depth of 0.0 Å for P, 0.6 Å for In and 2.1 Å for Ga", "hse06_gap_eV": 1.78, "r2scan_rvv10_gap_without_spin_orbit_coupling_eV": 1.39, "spin_orbit_coupling_included": true, "bare_ionisation_energy_eV": 5.42, "bare_electron_affinity_eV": 3.64}, "film": {"formula": "SrTiN2", "space_group": "P4/nmm", "lattice_lengths_A": [3.877, 3.877, 7.692], "face": "(001)", "cells_in_the_ending": 1, "outer_planes_before_relaxing": "SrN, Ti at 1.9 Å, N₂ at 2.6 Å", "on_the_relaxed_bare_face": "each element's outermost atom lies at a depth of 0.0 Å for Sr, 0.1 Å for N and 1.9 Å for Ti", "note": "The lattice lengths are the unstrained crystal's, and the bare levels the strained film's.", "hse06_gap_eV": 1.92, "r2scan_rvv10_gap_without_spin_orbit_coupling_eV": 1.15, "spin_orbit_coupling_included": true, "bare_ionisation_energy_eV": 3.27, "bare_electron_affinity_eV": 1.35}, "fit": "3 cells of SrTiN₂(001) on 2 of InGaP₂(100), with [100] along [010], in 45.5 Å² and 120 atoms; the film is strained by +2.8% and −1.8% in the plane and −0.2% along its normal", "values": {"valence_offset_eV": -0.09, "conduction_offset_eV": 0.04, "work_of_separation_J_per_m2": 0.89, "shortest_distance_across_A": 2.24, "interface_dipole_eV": -2.25, "alignment": "between types I and II, as the two conduction edges are nearly level"}, "standard_errors": {}, "definitions": {"valence_offset_eV": "The film's valence edge less the substrate's.", "conduction_offset_eV": "The film's conduction edge less the substrate's.", "work_of_separation_J_per_m2": "The energy to part the interface into two relaxed slabs, with the film still strained.", "shortest_distance_across_A": "The shortest distance between an atom of the substrate and one of the film.", "interface_dipole_eV": "How far joining raises the film's levels against the substrate's, from where a common vacuum level puts them."}, "search": ["the learned potential PET-MAD, with D3's dispersion, relaxed 32 placings of 2 pairs of endings, and has a work of separation of 0.91 J/m² for this one", "InGaP₂ ends, before relaxing and in one cell of its face, in InP, GaP at 2.0 Å", "SrTiN₂ ends, before relaxing and in one cell of its face, in SrN, Ti at 1.9 Å, N₂ at 2.6 Å", "InGaP₂'s indices are on its ordered cell's axes, and its (100) is the (110) face of its parent zincblende"], "other_endings": ["in the same DFT with InGaP₂ ending in GaP, InP at 2.0 Å, which ranks 0.39 J/m² behind: valence offset +1.11 eV, conduction offset +1.24 eV, dipole −1.39 eV and work of separation 0.50 J/m², with a bare ionisation energy of 5.76 eV for InGaP₂ and Sr–P nearest across (its joined cell's furthest atom, of Ga, moved 0.55 Å)"], "bonding": "shortest distance across 2.24 Å (N–In, the film's atom first); contacts within 1.17 times their covalent radii and 0.7 Å of both atoms' shortest: N–In 2.2 per nm² at 2.24 Å, Sr–P 6.6 per nm² at 2.87–3.25 Å, Sr–In 4.4 per nm² at 3.74 Å", "structure": {"cell_A": [[3.985, 0.0, 0.0], [0.0, 11.418, 0.0], [0.0, 0.0, 60.48]], "symbols": "Ga P In P Ga P In P Ga P In P Ga P In P Ga P In P Ga P In P Ga P In P Ga P In P Ga P In P Ga P In P Ga P In P Ga P In P Sr N Ti N N Ti N Sr Sr N Ti N N Ti N Sr Sr N Ti N N Ti N Sr Sr N Ti N N Ti N Sr Sr N Ti N N Ti N Sr Sr N Ti N N Ti N Sr Sr N Ti N N Ti N Sr Sr N Ti N N Ti N Sr Sr N Ti N N Ti N Sr", "substrate_atoms": 48, "positions_from_the_learned_potential_A": [[1.99, 2.5, 8.23], [3.98, 1.45, 7.53], [0.0, 0.02, 9.67], [1.99, 4.18, 9.84], [1.99, 2.84, 11.82], [0.0, 1.52, 11.75], [0.0, 0.0, 13.78], [1.99, 4.16, 13.78], [1.99, 2.85, 15.77], [0.0, 1.55, 15.77], [0.0, 0.0, 17.76], [1.99, 4.16, 17.76], [1.99, 2.85, 19.75], [0.0, 1.55, 19.75], [0.0, 0.0, 21.74], [1.99, 4.16, 21.74], [1.99, 2.85, 23.74], [0.0, 1.55, 23.74], [3.98, 0.08, 25.83], [1.99, 4.1, 25.75], [1.99, 2.78, 27.75], [3.98, 1.49, 27.99], [3.98, 11.16, 30.01], [1.98, 4.16, 29.7], [1.99, 8.21, 8.23], [3.98, 7.16, 7.53], [0.0, 5.73, 9.67], [1.99, 9.89, 9.84], [1.99, 8.55, 11.82], [0.0, 7.23, 11.75], [0.0, 5.71, 13.78], [1.99, 9.87, 13.78], [1.99, 8.56, 15.77], [0.0, 7.26, 15.77], [0.0, 5.71, 17.76], [1.99, 9.87, 17.76], [1.99, 8.56, 19.75], [0.0, 7.26, 19.75], [0.0, 5.71, 21.74], [1.99, 9.87, 21.74], [1.99, 8.56, 23.74], [0.0, 7.26, 23.74], [3.98, 5.66, 25.67], [1.99, 9.96, 25.64], [1.99, 8.66, 27.56], [3.98, 7.35, 27.57], [3.98, 5.53, 29.2], [1.99, 9.73, 29.59], [0.0, 3.72, 52.95], [1.99, 5.62, 52.8], [1.99, 5.63, 50.99], [3.98, 5.63, 50.45], [1.99, 3.72, 50.21], [3.98, 3.72, 49.67], [3.98, 3.72, 47.85], [1.99, 5.62, 47.74], [3.98, 3.72, 45.25], [1.99, 5.62, 45.15], [1.99, 5.62, 43.32], [3.98, 5.62, 42.75], [1.99, 3.72, 42.56], [3.98, 3.72, 41.99], [3.98, 3.72, 40.17], [1.99, 5.62, 40.06], [3.98, 3.72, 37.57], [1.99, 5.62, 37.47], [1.99, 5.62, 35.67], [3.98, 5.62, 35.16], [1.99, 3.69, 34.97], [3.98, 3.69, 34.41], [3.98, 3.72, 32.65], [1.99, 5.59, 32.4], [0.0, 11.34, 52.95], [1.99, 1.81, 52.8], [1.99, 1.82, 50.99], [3.98, 1.82, 50.45], [1.99, 11.33, 50.21], [3.98, 11.33, 49.67], [3.98, 11.33, 47.85], [1.99, 1.82, 47.74], [3.98, 11.33, 45.25], [1.99, 1.82, 45.15], [1.99, 1.82, 43.32], [3.98, 1.82, 42.75], [1.99, 11.33, 42.56], [3.98, 11.33, 41.99], [3.98, 11.33, 40.17], [1.99, 1.82, 40.06], [3.98, 11.33, 37.57], [1.99, 1.82, 37.47], [1.99, 1.78, 35.63], [3.98, 1.74, 35.12], [1.99, 11.34, 34.7], [3.98, 11.39, 34.16], [3.98, 0.04, 32.28], [1.98, 2.03, 32.16], [0.0, 7.53, 52.95], [1.99, 9.43, 52.8], [1.99, 9.43, 50.99], [3.98, 9.43, 50.45], [1.99, 7.53, 50.21], [3.98, 7.53, 49.67], [3.98, 7.53, 47.85], [1.99, 9.43, 47.74], [3.98, 7.53, 45.25], [1.99, 9.43, 45.15], [1.99, 9.43, 43.32], [3.98, 9.43, 42.75], [1.99, 7.53, 42.56], [3.98, 7.53, 41.99], [3.98, 7.53, 40.17], [1.99, 9.43, 40.06], [3.98, 7.53, 37.57], [1.99, 9.43, 37.47], [1.99, 9.47, 35.62], [3.98, 9.51, 35.03], [1.99, 7.55, 34.96], [3.98, 7.51, 34.39], [3.98, 7.44, 32.61], [1.99, 9.28, 32.42]], "relaxed_positions_A": [[1.99, 2.5, 8.23], [3.98, 1.45, 7.53], [0.0, 0.02, 9.67], [1.99, 4.18, 9.84], [1.99, 2.84, 11.82], [0.0, 1.52, 11.75], [0.0, 0.0, 13.78], [1.99, 4.16, 13.78], [1.99, 2.85, 15.77], [0.0, 1.55, 15.77], [0.0, 0.0, 17.76], [1.99, 4.16, 17.76], [1.99, 2.85, 19.75], [0.0, 1.55, 19.75], [0.0, 0.0, 21.74], [1.99, 4.16, 21.74], [1.99, 2.85, 23.74], [0.0, 1.55, 23.74], [3.98, 0.09, 25.85], [1.99, 4.1, 25.75], [1.99, 2.81, 27.77], [3.98, 1.5, 28.01], [3.98, 11.14, 30.06], [1.99, 4.16, 29.74], [1.99, 8.21, 8.23], [3.98, 7.16, 7.53], [0.0, 5.73, 9.67], [1.99, 9.89, 9.84], [1.99, 8.55, 11.82], [0.0, 7.23, 11.75], [0.0, 5.71, 13.78], [1.99, 9.87, 13.78], [1.99, 8.56, 15.77], [0.0, 7.26, 15.77], [0.0, 5.71, 17.76], [1.99, 9.87, 17.76], [1.99, 8.56, 19.75], [0.0, 7.26, 19.75], [0.0, 5.71, 21.74], [1.99, 9.87, 21.74], [1.99, 8.56, 23.74], [0.0, 7.26, 23.74], [3.98, 5.66, 25.69], [1.99, 9.96, 25.64], [1.99, 8.66, 27.57], [3.98, 7.35, 27.6], [3.98, 5.56, 29.28], [1.99, 9.71, 29.6], [0.0, 3.71, 52.94], [1.99, 5.61, 52.79], [1.99, 5.61, 50.97], [3.98, 5.61, 50.43], [1.99, 3.71, 50.2], [3.98, 3.71, 49.66], [3.98, 3.71, 47.83], [1.99, 5.61, 47.73], [3.98, 3.71, 45.24], [1.99, 5.61, 45.13], [1.99, 5.61, 43.31], [3.98, 5.61, 42.74], [1.99, 3.71, 42.55], [3.98, 3.71, 41.98], [3.98, 3.71, 40.15], [1.99, 5.61, 40.05], [3.98, 3.71, 37.56], [1.99, 5.61, 37.45], [1.99, 5.61, 35.66], [3.98, 5.61, 35.12], [1.99, 3.68, 34.97], [3.98, 3.69, 34.4], [3.98, 3.71, 32.63], [1.99, 5.58, 32.44], [0.0, 11.32, 52.94], [1.99, 1.8, 52.79], [1.99, 1.81, 50.97], [3.98, 1.81, 50.43], [1.99, 11.32, 50.2], [3.98, 11.32, 49.66], [3.98, 11.32, 47.83], [1.99, 1.81, 47.73], [3.98, 11.32, 45.24], [1.99, 1.81, 45.13], [1.99, 1.81, 43.31], [3.98, 1.8, 42.74], [1.99, 11.32, 42.55], [3.98, 11.32, 41.98], [3.98, 11.32, 40.15], [1.99, 1.81, 40.05], [3.98, 11.32, 37.56], [1.99, 1.81, 37.45], [1.99, 1.78, 35.63], [3.98, 1.74, 35.09], [1.99, 11.32, 34.73], [3.98, 11.37, 34.17], [3.98, 0.03, 32.28], [1.99, 2.03, 32.19], [0.0, 7.52, 52.94], [1.99, 9.41, 52.79], [1.99, 9.42, 50.97], [3.98, 9.42, 50.43], [1.99, 7.52, 50.2], [3.98, 7.52, 49.66], [3.98, 7.51, 47.83], [1.99, 9.42, 47.73], [3.98, 7.52, 45.24], [1.99, 9.42, 45.13], [1.99, 9.42, 43.31], [3.98, 9.42, 42.74], [1.99, 7.51, 42.55], [3.98, 7.51, 41.98], [3.98, 7.51, 40.15], [1.99, 9.42, 40.05], [3.98, 7.52, 37.56], [1.99, 9.42, 37.45], [1.99, 9.45, 35.62], [3.98, 9.48, 35.0], [1.99, 7.54, 34.93], [3.98, 7.5, 34.36], [3.98, 7.42, 32.57], [1.99, 9.26, 32.44]], "largest_force_eV_per_A": 0.019}, "run_times": ["structure search with the learned potential PET-MAD and D3 (120 atoms): 170 s on 16 vCPUs (AMD EPYC).", "r²SCAN+rVV10 potentials and edges of a bulk crystal in our DFT code, 2 runs (4 to 8 atoms): 5 to 14 s each on 16 vCPUs (AMD EPYC).", "HSE06 band edges of a bulk crystal in our DFT code, 2 runs (4 to 8 atoms): 4 to 8 s each on 16 vCPUs (AMD EPYC).", "r²SCAN+rVV10 relaxation of a slab in our DFT code, 5 runs (48 to 120 atoms): 64 to 681 s each on 16 vCPUs (Intel Xeon).", "r²SCAN+rVV10 single point of a slab in our DFT code, 5 runs (48 to 120 atoms): 34 to 351 s each on 16 vCPUs (AMD EPYC, Intel Xeon)."]}